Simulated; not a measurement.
{"property": "cleavage with guests", "host": "AlN", "host_structure": "wurtzite", "plane": "(1 0 -1 0)", "guest": "Be on Al sites", "coverage": "1.62 per nm², which is 1 in 4 of the plane's own cells", "series": ["The cleavage of wurtzite AlN on (1 0 -1 0), with guests on Al sites, 1 in 4 cells", "The cleavage of wurtzite AlN on (1 0 -1 0), with Be on Al sites"], "definition": "The guests lie in an ordered sheet at the cut. The work of separation is the energy to part the crystal at a cut, per unit area, and so is the sum of the two new faces' energies. The rigid one moves the two sides apart with no atom relaxed, and the traction is its slope with the opening. The relaxed work's change for each guest is the guest's energy on the new face less that in the crystal, which is the segregation energy in Rice and Wang's theory of embrittlement. A negative one weakens the crystal. The number of guests is fixed, as in a fast fracture, and every cell is neutral. The relaxed work takes them from their lowest form in the crystal to their lowest on a face, and the rigid one parts the crystal as it has relaxed around them. The rigid values are those of one cut. The cut one layer further along, or one that leaves the guests on the other half, can be weaker. Other defects of the same atoms in the crystal, such as an interstitial guest beside a vacancy, weren't searched, and may be lower. The z axis is the plane's normal, so a slab's upper face is (1 0 -1 0).", "method": "r²SCAN in VASP 6.6.1 (a patched build), on 64 sites that are 10.8 Å thick, in a cell of 7.96 × 7.96 Å at 77°, with about 12.5 Å of vacuum once they're apart. The learned potential PET-MAD ranked the plane's cuts, of which r²SCAN's lowest was taken, and searched the clean faces for a reconstruction in this cell. It then relaxed the guest from the faces' outermost Al sites, and from each sort of Al site in the crystal, in 87 relaxations. r²SCAN relaxed the lowest forms, and every value and structure here is DFT's. In the crystal the plane's lattice and the cell's lean were held, and its height relaxed on the coarser mesh, so the traction at no opening isn't quite zero. Moments were tried with the guest in the crystal and on a face. Proposed forms in which a layer peels off were left out, since in a metastable crystal they begin another phase. So were clean faces on which the search's heat or hard shakes had put an atom on another element's site, or sunk one metal below another, which takes diffusion. The slab's middle, with 16 of its atoms, was held as in the crystal. The rest was relaxed on 8 k-points, and the energy is on 25 k-points, with Gaussian smearing of 0.1 eV and, where its faces differ, a dipole correction. A relaxation had that only if the slab has a gap and its two vacuum levels differ by over 1 eV. The closed cell has the same points in the plane, and its cut was opened by lengthening its third vector, with fewer points along that as it opens. All values are from plane waves to 600 eV and the PAW datasets Al, N_GW_new and Be. Stresses were corrected for the basis's Pulay stress. Moments, parallel on each face, were tried on the atoms that lose bonds, in the rigid cut and in any low slab with a gap under 0.6 eV. A magnetic state is given if it's over 4 meV lower, so where moments are just setting in, a traction can be too high by a few per cent of the peak. PBEsol and r²SCAN+rVV10 repeated the key energies, and the traction at r²SCAN's peak, as single points on its structures, strained to their own lattices, but for r²SCAN+rVV10, which is on r²SCAN's. HSE06 repeated the relaxed work on the unstrained structures and 4 k-points, with r²SCAN's change to the finer mesh added. The other functionals had the starting moments of r²SCAN's magnetic states, and tried no others. Bader's charges are from critic2. Neighbours are listed out to 2.30 Å, or to 1.22 times the nearest one's distance if that is more, and gaps are those on the k-mesh. There is no spin–orbit coupling, zero-point motion or temperature.", "known_errors": "Values of this sort haven't been checked against measurements. In a few tests, a finer k-mesh, a thicker slab or single points in a second code, our DFT code, moved a guest's change in the relaxed work by about 0.01 eV, or under 1% of its cell's work. A harder search of 9 random cases moved none by over 0.01 eV. Those forms are included, but a face, or a guest on a site, may have a lower one too. The changes in the rigid work and the traction depend far more on the guest's form, and on how it lies to the cut: with N in AlN, two equally low forms give the first as 0.0 and −1.0 eV. ", "doubts": ["Some of these results are doubtful; see the notes after them."], "change_in_the_relaxed_work_eV_per_guest": {"r2SCAN": -2.01, "PBEsol": -1.97, "r2SCAN+rVV10": -2.05, "HSE06": -2.07}, "agreement_on_that_change": "The methods agree on the sign. They span 0.1 eV, or 5% of their mean size.", "change_in_the_relaxed_work_percent": {"r2SCAN": -10.8, "PBEsol": -10.8, "r2SCAN+rVV10": -10.2, "HSE06": -11.5}, "change_in_the_rigid_work_eV_per_guest": {"r2SCAN": -0.92, "PBEsol": -0.7, "r2SCAN+rVV10": -0.93}, "change_in_the_peak_traction_percent": {"r2SCAN": -2.8, "PBEsol": -2.0, "r2SCAN+rVV10": -2.7}, "agreement_on_the_traction's_change": "The methods agree on the sign. They span 0.8 percentage points, or 32% of their mean size.", "relaxed_work_of_separation_J_per_m2": {"with_guests": {"r2SCAN": 4.32, "PBEsol": 4.18, "r2SCAN+rVV10": 4.71, "HSE06": 4.13}, "clean": {"r2SCAN": 4.84, "PBEsol": 4.69, "r2SCAN+rVV10": 5.24, "HSE06": 4.67}}, "peak_traction_GPa": {"with_guests": {"r2SCAN": 43.3, "PBEsol": 41.3, "r2SCAN+rVV10": 44.1}, "clean": {"r2SCAN": 44.5, "PBEsol": 42.1, "r2SCAN+rVV10": 45.3}}, "cut": {"bonds_broken_in_the_cell": "8 Al–N of 1.89 Å", "outermost_atoms": "4 Al + 4 N on both faces", "gap_between_its_atomic_planes_ang": 1.79}, "perfect_crystal_r2SCAN": {"space_group": "P6_3mc (186)", "conventional_cell_to_which_the_indices_refer": {"a_ang": 3.105, "c_ang": 4.975, "gamma": 120.0}, "gap_eV": 4.93, "atoms": [{"element": "Al", "neighbours_ang": "3 N at 1.887, 1 N at 1.899", "bader_charge_e": 2.41}, {"element": "N", "neighbours_ang": "3 Al at 1.887, 1 Al at 1.899", "bader_charge_e": -2.41}]}, "guest_in_the_crystal_r2SCAN": {"distance_from_the_cut's_middle_ang": 0.9, "neighbours_ang": "3 N at 1.722", "bader_charge_e": 1.7, "moment_muB": 0.0, "expansion_along_the_normal_ang": -0.02, "gap_eV": 0.98, "starts_on_the_coarser_mesh": [{"start": "one of the search's", "energy_eV": 0.27, "distance_from_the_cut's_middle_ang": 0.89, "neighbours_ang": "1 N at 1.787, 2 N at 1.801, 1 N at 1.964"}, {"start": "a trial of moments on every atom", "ended": "as the one given"}, {"start": "a shake of the best", "energy_eV": 0.0}], "structure": {"cell_ang": [[6.21, -4.975, 0.0], [6.21, 4.975, 0.0], [0.0, 0.0, 10.734]], "atoms_ang": ["Al 0.000 0.006 0.946", "N 0.000 -1.893 0.905", "Al 1.560 -2.482 1.792", "N 1.551 -4.379 1.786", "Al 1.556 0.012 3.583", "N 1.556 -1.888 3.583", "Al 3.115 -2.477 4.472", "N 3.101 -4.377 4.471", "Al 3.110 0.009 6.259", "N 3.119 -1.890 6.272", "Al 4.681 -2.472 7.188", "N 4.654 -4.374 7.151", "Al 4.668 0.007 8.950", "N 4.726 -1.898 8.985", "N 6.210 -4.609 9.837", "Al 3.104 0.008 0.895", "N 3.103 -1.887 0.896", "Al 4.676 -2.471 1.752", "N 4.654 -4.372 1.792", "Al 4.660 0.006 3.575", "N 4.663 -1.891 3.562", "Al 6.210 -2.479 4.467", "N 6.210 -4.379 4.473", "Al 6.210 0.006 6.259", "N 6.210 -1.889 6.256", "Al 7.738 -2.472 7.188", "N 7.765 -4.374 7.151", "Al 7.751 0.007 8.950", "N 7.694 -1.898 8.985", "Al 9.269 -2.475 9.845", "N 9.321 -4.375 9.838", "Al 6.210 0.003 0.888", "N 6.210 -1.899 0.816", "Al 7.743 -2.471 1.752", "N 7.765 -4.372 1.792", "Al 7.760 0.006 3.575", "N 7.756 -1.891 3.562", "Al 9.304 -2.477 4.472", "N 9.318 -4.377 4.471", "Al 9.310 0.009 6.259", "N 9.301 -1.890 6.272", "Al 10.860 -2.482 7.153", "N 10.869 -4.379 7.157", "Al 10.820 0.001 8.920", "N 10.847 -1.897 8.947", "Al 12.419 -2.466 9.840", "N 12.419 -4.359 9.840", "Al 9.315 0.008 0.895", "N 9.316 -1.887 0.896", "Al 10.859 -2.482 1.792", "N 10.868 -4.379 1.786", "Al 10.863 0.012 3.583", "N 10.863 -1.888 3.583", "Al 12.419 -2.477 4.473", "N 12.419 -4.375 4.471", "Al 12.419 0.009 6.264", "N 12.419 -1.890 6.268", "Al 13.979 -2.482 7.153", "N 13.970 -4.379 7.157", "Al 14.018 0.001 8.920", "N 13.992 -1.897 8.947", "Al 15.570 -2.475 9.845", "N 15.517 -4.375 9.838", "Be 6.210 -2.088 9.839"]}}, "guest_on_a_face_r2SCAN": {"face": "upper", "height_over_the_host's_outermost_atom_ang": -0.41, "neighbours_ang": "3 N at 1.680", "bader_charge_e": 1.7, "moment_muB": 0.0, "slab_gap_eV": 1.05, "ionisation_energy_of_the_highest_filled_level_which_may_be_a_surface_state_eV": {"upper_face": 5.64, "lower_face": 5.89}, "moment_muB_per_cell": 1.0, "starts_on_the_coarser_mesh": [{"start": "one of the search's", "energy_eV": 0.52, "face": "upper", "height_over_the_host's_outermost_atom_ang": -0.4, "neighbours_ang": "1 N at 1.612, 2 N at 1.686"}, {"start": "one of the search's", "energy_eV": 0.54, "face": "upper", "height_over_the_host's_outermost_atom_ang": -0.37, "neighbours_ang": "1 N at 1.632, 2 N at 1.705"}, {"start": "a trial of moments", "energy_eV": 0.04, "face": "upper", "height_over_the_host's_outermost_atom_ang": -0.46, "neighbours_ang": "3 N at 1.661", "moment_muB": 0.0}, {"start": "a trial of moments", "ended": "as the one given"}, {"start": "a shake of the best", "energy_eV": 0.0}], "structure": {"cell_ang": [[6.21, -4.975, 0.0], [6.21, 4.975, 0.0], [0.0, 0.0, 21.5]], "atoms_ang": ["Al -0.001 0.867 6.569", "N -0.001 -2.381 6.313", "Al 1.552 -1.790 7.029", "N 1.552 -4.873 7.106", "Al 1.552 -0.028 9.018", "N 1.552 -1.898 8.987", "Al 3.104 -2.476 9.835", "N 3.104 -4.375 9.835", "Al 3.104 0.011 11.628", "N 3.104 -1.887 11.628", "Al 4.668 -2.469 12.502", "N 4.661 -4.372 12.497", "Al 4.681 -0.003 14.411", "N 4.721 -1.894 14.324", "N 6.209 -4.219 14.903", "Al 3.104 0.867 6.569", "N 3.104 -2.381 6.312", "Al 4.657 -1.790 7.029", "N 4.657 -4.873 7.105", "Al 4.657 -0.029 9.020", "N 4.656 -1.899 8.985", "Al 6.209 -2.476 9.835", "N 6.209 -4.375 9.835", "Al 6.209 0.011 11.628", "N 6.209 -1.887 11.628", "Al 7.750 -2.469 12.502", "N 7.757 -4.372 12.497", "Al 7.737 -0.003 14.411", "N 7.697 -1.894 14.324", "Al 9.266 -2.606 14.950", "N 9.326 -4.362 15.160", "Al 6.209 0.866 6.570", "N 6.209 -2.381 6.311", "Al 7.762 -1.790 7.029", "N 7.761 -4.873 7.105", "Al 7.761 -0.029 9.020", "N 7.762 -1.899 8.985", "Al 9.314 -2.476 9.835", "N 9.314 -4.375 9.835", "Al 9.314 0.011 11.628", "N 9.314 -1.887 11.628", "Al 10.861 -2.501 12.482", "N 10.864 -4.385 12.511", "Al 10.799 0.033 14.330", "N 10.849 -1.854 14.330", "Al 12.419 -2.610 14.922", "N 12.419 -4.337 15.156", "Al 9.314 0.867 6.569", "N 9.314 -2.381 6.312", "Al 10.866 -1.790 7.029", "N 10.866 -4.873 7.106", "Al 10.867 -0.028 9.018", "N 10.867 -1.898 8.987", "Al 12.419 -2.476 9.835", "N 12.419 -4.375 9.835", "Al 12.419 0.011 11.628", "N 12.419 -1.887 11.628", "Al 13.976 -2.501 12.482", "N 13.974 -4.385 12.511", "Al 14.038 0.033 14.330", "N 13.988 -1.854 14.330", "Al 15.572 -2.606 14.950", "N 15.511 -4.362 15.160", "Be 6.209 -2.546 14.754"]}}, "clean_slab_r2SCAN": {"slab_gap_eV": 3.51, "ionisation_energy_of_the_highest_filled_level_which_may_be_a_surface_state_eV": 5.92, "largest_move_from_the_crystal's_sites_ang": 0.91}, "rigid_opening_with_guests_r2SCAN": {"columns": ["opening_ang", "energy_J_per_m2", "traction_GPa", "gap_eV", "largest_moment_muB"], "rows": ["0 | 0.0 | 0.01 | 0.98 | 0.52", "0.25 | 0.568 | 37.3 | 1.16 | 0.54", "0.45 | 1.395 | 43.3 | 1.27 | 0.55", "0.65 | 2.245 | 40.9 | 1.33 | 0.55", "0.9 | 3.18 | 33.6 | 1.28 | 0.55", "1.4 | 4.469 | 18.6 | 1.11 | 0.55", "2.2 | 5.358 | 5.92 | 1.04 | 0.55", "apart | 5.768 | – | 0.97 | 0.56"]}, "rigid_opening_clean_r2SCAN": {"columns": ["opening_ang", "energy_J_per_m2", "traction_GPa", "gap_eV"], "rows": ["0 | 0.0 | 0.0 | 4.93", "0.25 | 0.578 | 38.1 | 4.64", "0.45 | 1.426 | 44.5 | 4.35", "0.65 | 2.302 | 42.3 | 4.01", "0.9 | 3.273 | 35.0 | 3.47", "1.4 | 4.626 | 19.7 | 2.49", "2.2 | 5.569 | 6.28 | 1.83", "apart | 6.005 | – | 1.73"]}, "notes_on_the_results": {"doubts": ["The clean slab's relaxation reaches its held middle, whose bonds changed by up to 1.4% and whose forces reach 0.5 eV/Å. So a thicker slab may give a lower work."]}, "run_times": ["r²SCAN relaxation of the crystal, in VASP (4 atoms): 196 s on 16 vCPUs (AMD EPYC).", "a search of cuts and their faces on the learned potential PET-MAD (16 atoms): 125 s on 16 vCPUs (AMD EPYC).", "r²SCAN relaxation of a slab, in VASP, 2 runs (16 atoms): 266 to 466 s each on 16 vCPUs (AMD EPYC).", "r²SCAN relaxation of a slab, from a shake, in VASP (16 atoms): 495 s on 16 vCPUs (AMD EPYC).", "a search of faces in a wider cell on the learned potential PET-MAD (64 atoms): 728 s on 16 vCPUs (AMD EPYC).", "r²SCAN relaxation of a slab, in VASP, 5 runs (64 atoms): 514 to 2,858 s each on 32 vCPUs (AMD EPYC).", "r²SCAN relaxation of a slab, from a shake, in VASP, 2 runs (64 atoms): 3,234 to 3,745 s each on 32 vCPUs (AMD EPYC).", "a search of a guest's sites on the learned potential PET-MAD (64 atoms): 405 s on 16 vCPUs (AMD EPYC).", "r²SCAN single point of the closed cell, in VASP, 5 runs (64 atoms): 88 to 1,625 s each on 32 vCPUs (AMD EPYC, Intel Xeon).", "r²SCAN single point of a slab, in VASP, 6 runs (64 atoms): 296 to 3,157 s each on 32 vCPUs (AMD EPYC, Intel Xeon).", "r²SCAN single point of a partly opened cut, in VASP, 12 runs (64 atoms): 334 to 3,313 s each on 32 vCPUs (AMD EPYC, Intel Xeon).", "PBEsol relaxation of the crystal, in VASP (4 atoms): 38 s on 16 vCPUs (AMD EPYC).", "PBEsol single point of the closed cell, in VASP, 2 runs (64 atoms): 258 to 666 s each on 32 vCPUs (AMD EPYC).", "PBEsol single point of a slab, in VASP, 4 runs (64 atoms): 474 to 1,568 s each on 32 vCPUs (AMD EPYC).", "PBEsol single point of a partly opened cut, in VASP, 2 runs (64 atoms): 343 to 715 s each on 32 vCPUs (Intel Xeon).", "r²SCAN+rVV10 single point of the closed cell, in VASP, 2 runs (64 atoms): 637 to 1,030 s each on 32 vCPUs (AMD EPYC).", "r²SCAN+rVV10 single point of a slab, in VASP, 4 runs (64 atoms): 865 to 2,367 s each on 32 vCPUs (AMD EPYC, Intel Xeon).", "r²SCAN+rVV10 single point of a partly opened cut, in VASP, 2 runs (64 atoms): 528 to 968 s each on 32 vCPUs (AMD EPYC).", "HSE06 single point of the closed cell, in VASP, 2 runs (64 atoms): 988 to 1,753 s each on 32 vCPUs (AMD EPYC, Intel Xeon).", "HSE06 single point of a slab, in VASP, 2 runs (64 atoms): 2,573 to 4,082 s each on 32 vCPUs (AMD EPYC).", "r²SCAN relaxation of the crystal with its guest, in VASP, 2 runs (64 atoms): 1,405 to 2,621 s each on 32 vCPUs (AMD EPYC).", "r²SCAN relaxation of the crystal with its guest, from a shake, in VASP (64 atoms): 3,499 s on 32 vCPUs (AMD EPYC)."]}